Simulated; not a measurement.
{"property": "how strain changes a point defect's energies", "host": "zinc-blende GaAs", "formula": "GaAs", "defect": "Si on a site of Ga", "symbol": "Si_Ga", "method": "Plane-wave PAW DFT, in a supercell of 256 sites with one k-point away from Γ, Gaussian smearing of 0.01 eV and no symmetry, at 0 K and without vibrations, dispersion or spin–orbit coupling. Each charge starts from its own lowest site, structure and spin, which a search of many sites, rebonded shapes and random moves had found in r²SCAN and HSE06, without strain and with an older build. HSE06 relaxed the atoms to 0.005 eV/Å without strain, and to 0.01 at each strain of the series. DD-r²SCAN and r²SCAN each moved the atoms again, without strain. Each method has its own lattice and elastic constants, and its cutoff's middle is 390 eV in HSE06, 450 eV in DD-r²SCAN and 450 eV in r²SCAN. DD-r²SCAN is a dielectric-dependent global hybrid on r²SCAN, whose 8.6% of exact exchange is the inverse of r²SCAN's optical permittivity. G₀W₀ gives only the slope of the host's gap, on r²SCAN's orbitals and lattice and among 6×6×6 k-points, and warned that its gap or screening isn't converged. Each relaxed cell was searched for lower electronic states. A strained one starts from the unstrained structure and magnetic order, so another form may come lower under strain. Dipoles come from the stress less the perfect supercell's, averaged over the defect's own symmetry. Charged formation energies have Kumagai and Oba's correction, with r²SCAN's static permittivity and its slope in the strain. Their dipoles take the band edge's own slope, in place of the program's estimated offset.", "known_error": "Against measurements, and as a share of their mean size, HSE06 missed the volumes of 12 dopants in Si, Ge, GaAs and diamond by 20% on average, the pressure shifts of 16 levels in Si, Ge, GaAs and InP by 19%, and the traceless dipoles of 6 defects in Si and diamond by 26%, with every clear sign right. Most of those levels' shifts are largely the band's own. No other host was checked, and so no oxide or nitride.", "definitions": "Strain and stress are positive in tension. The conventional cell's a lies along x and its b in the plane of x and y, and tensors are listed as xx, yy, zz, yz, xz and xy. The elastic dipole is minus the formation energy's slope in the strain, with the atoms' chemical potentials fixed. The relaxation volume is that energy's slope in the pressure, where 1 Å³ is 6.24 meV/GPa. It's the crystal's change of volume at a fixed number of sites. An atom's listed neighbours are only its nearest, and may leave out bonds that are over about a tenth longer. A charged defect's values depend on where its electrons go, and have the Fermi level tied to the valence band's top unless they name the conduction band. Where a strain splits either edge, dipoles and slopes take its mean, while the series takes the highest valence state and the lowest conduction one. Under biaxial strain the crystal is a film on the named plane with a free face, and under uniaxial stress a bar along the named direction with free sides, both by linear elasticity.", "notes": [], "host_crystal": {"space_group": "F-43m", "a_b_c_Å": {"HSE06": [5.684, 5.684, 5.684], "DD-r²SCAN": [5.658, 5.658, 5.658], "r²SCAN": [5.668, 5.668, 5.668]}, "volume_per_atom_Å3": {"HSE06": 22.95, "DD-r²SCAN": 22.64, "r²SCAN": 22.76}, "bulk_modulus_GPa": {"HSE06": 72, "DD-r²SCAN": 75, "r²SCAN": 72}, "elastic_constants_in_HSE06_GPa": {"C11": 117, "C12": 50, "C44": 60}, "band_gap_eV": {"HSE06": 1.28, "DD-r²SCAN": 1.4, "r²SCAN": 0.96}, "gap_under_pressure_meV_per_GPa": {"HSE06": 117.0, "DD-r²SCAN": 113.9, "r²SCAN": 110.7, "G₀W₀": 123.9}, "dipole_to_add_per_unit_charge_for_the_conduction_band_in_HSE06_eV": [8.4, 8.4, 8.4, 0.0, 0.0, 0.0]}, "states": [{"charge": 1, "net_spin_μB": 0, "structure_in_HSE06": {"point_group_within_0.04_Å": "-43m", "in_words": "One Si has 4 As at 2.40 Å, and lies on a site of Ga, which in the perfect crystal has 4 neighbours at a mean 2.46 Å.", "nearest_atoms_Å": ["Si 0.00 0.00 0.00", "As -1.38 -1.38 -1.38", "As 1.38 1.38 -1.38", "As 1.38 -1.38 1.38", "As -1.38 1.38 1.38"]}, "Bader_charges_and_volumes_in_HSE06": "Si +1.20 e and 14.7 Å³; the perfect host's As -0.82 e and 29.4 Å³; the perfect host's Ga +0.82 e and 16.5 Å³", "elastic_dipole_eV": {"HSE06": [-1.1, -1.1, -1.1, 0.0, 0.0, 0.0], "DD-r²SCAN": [-0.9, -0.9, -0.9, 0.0, 0.0, 0.0], "r²SCAN": [-0.8, -0.8, -0.8, 0.0, 0.0, 0.0]}, "relaxation_volume_Å3": {"HSE06": -2.5, "DD-r²SCAN": -2.0, "r²SCAN": -1.8}, "relaxation_volume_with_the_Fermi_level_at_the_conduction_band_Å3": {"HSE06": 16.2, "DD-r²SCAN": 16.2, "r²SCAN": 16.0}, "slopes_of_the_formation_energy": {"meV_per_%_of_biaxial_strain": {"(0 0 1)": {"HSE06": 13, "DD-r²SCAN": 11, "r²SCAN": 9}}, "meV_per_%_of_strain_under_uniaxial_stress": {"[1 1 0]": {"HSE06": 6, "DD-r²SCAN": 5, "r²SCAN": 4}}}}], "agreement_of_the_methods": "Each of the defect's volumes and slopes has 3 methods. Of the 3 that aren't close to zero, they agree on every sign, and their range is a median 30% of the largest size.", "series_in_HSE06": {"hydrostatic_pressure": {"volume_change_%": [-1.5, 0.0, 1.5], "pressure_GPa": [1.12, 0.0, -1.04], "band_gap_eV": [1.413, 1.285, 1.158], "charge_+1": {"change_in_formation_energy_meV": [-18, 0, 18], "the_same_at_the_conduction_band_meV": [111, 0, -109], "mean_distance_from_Si_to_its_4_nearest_As_Å": [2.384, 2.396, 2.407]}}, "biaxial_strain_on_(0 0 1)": {"strain_%": [-2.0, -1.0, 0.0, 1.0, 2.0], "stress_GPa": [-2.67, -1.29, 0.0, 1.2, 2.32], "volume_change_per_unit_strain": 1.15, "band_gap_eV": [1.392, 1.342, 1.285, 1.114, 0.947], "rise_of_the_valence_top_beyond_its_mean_slope_meV": [82, 39, 0, 72, 141], "what_spin–orbit_coupling_would_add_to_that_rise_meV": [1, 1, 0, -29, -48], "charge_+1": {"change_in_formation_energy_meV": [54, 25, 0, 85, 165], "the_same_at_the_conduction_band_meV": [161, 82, 0, -86, -173], "mean_distance_from_Si_to_its_4_nearest_As_Å": [2.379, 2.387, 2.396, 2.404, 2.413]}}, "uniaxial_stress_along_[1 1 0]": {"strain_%": [-1.0, 0.0, 1.0], "stress_GPa": [-1.25, 0.0, 1.19], "volume_change_per_unit_strain": 0.56, "band_gap_eV": [1.27, 1.285, 1.2], "rise_of_the_valence_top_beyond_its_mean_slope_meV": [59, 0, 34], "what_spin–orbit_coupling_would_add_to_that_rise_meV": [-24, 0, -7], "charge_+1": {"change_in_formation_energy_meV": [53, 0, 40], "the_same_at_the_conduction_band_meV": [38, 0, -44], "mean_distance_from_Si_to_its_4_nearest_As_Å": [2.392, 2.396, 2.4]}}}, "run_times": ["HSE06 relaxation and search for lower states of the perfect supercell, in the DFT code (256 atoms): 90 s on one H200.", "HSE06 relaxation and search for lower states, in the DFT code (256 atoms): 87 s on one H200.", "HSE06 relaxations and searches for lower states under strain of the perfect supercell, in the DFT code, 3 runs (256 atoms): 169 to 311 s each on one H200.", "HSE06 relaxations and searches for lower states under strain, in the DFT code (256 atoms): 656 s on one H200.", "DD-r²SCAN relaxation and search for lower states of the perfect supercell, in the DFT code (256 atoms): 122 s on one H200.", "DD-r²SCAN relaxation and search for lower states, in the DFT code (256 atoms): 117 s on one H200.", "r²SCAN relaxation and search for lower states of the perfect supercell, in the DFT code (256 atoms): 281 s on 32 vCPUs (AMD EPYC).", "r²SCAN relaxation and search for lower states, in the DFT code (256 atoms): 459 s on 32 vCPUs (Intel Xeon)."]}